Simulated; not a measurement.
{"material": "Pm-3m TiTc(110) on Fd-3m La₂Zr₂O₇(110)", "family": "metals on semiconductors and insulators", "design": {"substrate": "La2Zr2O7", "film": "TiTc", "fit": 1}, "method": "One abrupt interface between two stoichiometric slabs in vacuum, at 0 K, with the film strained to the substrate. Indices are on the axes of each space group's standard setting. Each crystal was relaxed beforehand in r²SCAN+rVV10 in VASP. The learned potential PET-MAD ranked its faces and endings, and with D3 chose the arrangement, and but for magnetic metals and some other magnets set the film's thinning and inner displacements and each slab's far face, which DFT holds as they are. r²SCAN+rVV10 in our DFT code (PAW, 480 eV, dipole correction) relaxed up to 6 Å on each side of the interface, and the same atoms of each slab alone, for up to three pairs of endings. The values are those of the pair with the highest work of separation less the cost of its two cuts, which is the potential's less what the bare slabs gain in DFT. Band edges are those of the unstrained bulk crystals in HSE06, plus any spin–orbit shift from r²SCAN in VASP, lined up by the atoms' potentials in each slab's middle, and followed to the interface along any field there.", "check_against_measurements": {"summary": "The barriers were compared with published measurements on 249 pairs, whatever face was measured and with a pair's two barriers related by its measured gap, and were 0.45 eV off for electrons and 0.53 for holes (root mean square), with the largest misses on wide gaps. Their differences between two substrates under one metal beat predicting none, though for electrons only narrowly without the gaps of over 5 eV, but those between two metals on one substrate didn't: they were 0.44 eV off against 0.38, though 70% of those measured at 0.2 eV or more had the right sign. The works were compared with those of 62 pairs, mostly from liquid drops on ceramics or glass and then raised by 28% (the median by which the solid metals' calculated surface energies exceed their liquids' measured surface tensions), and were 0.76 J/m² too high on average, most of all on nitrides, SiC and diamond, and their differences were worse than predicting none (1.04 against 0.54 J/m²). The dipole is unchecked. Where two metals' barriers were calculated to differ by 0.65 eV or more, the measured difference was typically a third of that, so a ranking of metals is the calculation's, and may not hold in real contacts. The 25 electron barriers that were calculated at 0.6 eV or less, with 1.5 eV or more for holes, were 0.5 eV too low on average. About a fifth of the library was added after this comparison: most of its magnets, ordered alloys and semimetals, every crystal of over 24 atoms, and those with Pr, Nd or a noble gas. Eleven electron barriers with those metals, seven of them Cr's, were then 0.77 eV off, or 0.43 without Cr on BN, which was 2.2 eV too low. Three more were stopped unfinished.", "properties": {"electron barrier": {"bar": "missed, with an error in a change of substrate of 0.63 eV, against a bar of 0.40 and 1.31 for predicting no change", "least_change_taken_as_resolved": "0.65 eV"}, "hole barrier": {"bar": "missed, with an error in a change of substrate of 0.80 eV, against a bar of 0.40 and 1.71 for predicting no change", "least_change_taken_as_resolved": "0.8 eV"}}, "failed": {"a barrier's change between two metals on one substrate": "an error of 0.44 eV, against a bar of 0.40 and 0.38 for predicting no change", "work of separation": "an error in a change of 1.04 J/m², against a bar of 0.45 and 0.54 for predicting no change"}}, "known_limit": "Against measurements of liquid metals on crystals with a gap, this method's works of separation did worse than predicting no change. They are those of ideal, clean faces, and can be many times the measured ones, above all on diamond, SiC and nitrides. Our DFT code often warns that a k-mesh, which is shifted off Γ, lacks the crystal's symmetry. For 107 bulk crystals with that warning, the HSE06 gaps were within 0.1 eV of VASP's. Its effect on the slabs is untested.", "warnings": ["Nothing tests how far the two crystals would react in time, or whether this interface could be grown. Other faces, endings or oxygen contents can give very different values."], "caution": "Some of these results are doubtful; see the notes after them.", "substrate": {"formula": "La2Zr2O7", "space_group": "Fd-3m", "lattice_lengths_A": [10.784, 10.784, 10.784], "face": "(110)", "cells_in_the_ending": 1, "outer_planes_before_relaxing": "O₂, LaZr at 0.3 Å, O₂ at 0.7 Å, La₂Zr₂O₆ at 2.2 Å (the cut goes through a plane of O₄, and leaves it partly filled, with O₂)", "on_the_relaxed_bare_face": "each element's outermost atom lies at a depth of 0.0 Å for O, 0.2 Å for La and 0.3 Å for Zr", "hse06_gap_eV": 5.55, "r2scan_rvv10_gap_without_spin_orbit_coupling_eV": 4.49, "spin_orbit_coupling_included": true, "bare_ionisation_energy_eV": 6.65, "bare_electron_affinity_eV": 1.1}, "film": {"formula": "TiTc", "space_group": "Pm-3m", "lattice_lengths_A": [3.088, 3.088, 3.088], "face": "(110)", "cells_in_the_ending": 1, "outer_planes_before_relaxing": "TiTc, TiTc at 2.2 Å", "on_the_relaxed_bare_face": "each element's outermost atom lies at a depth of 0.0 Å for Tc and 0.1 Å for Ti", "note": "The lattice lengths are the unstrained crystal's, and the bare levels the strained film's.", "bare_work_function_eV": 4.62}, "fit": "6 cells of TiTc(110) on 1 of La₂Zr₂O₇(110), with [1-12] along [1-10], in 82.2 Å² and 182 atoms; the film is strained by +0.8% and +0.8% in the plane and −0.8% along its normal", "values": {"electron_barrier_eV": 1.66, "hole_barrier_eV": 3.89, "work_of_separation_J_per_m2": 1.32, "shortest_distance_across_A": 1.98, "interface_dipole_eV": 1.86}, "standard_errors": {}, "definitions": {"electron_barrier_eV": "The substrate's conduction edge less the Fermi level.", "hole_barrier_eV": "The Fermi level less the substrate's valence edge.", "work_of_separation_J_per_m2": "The energy to part the interface into two relaxed slabs, with the film still strained.", "shortest_distance_across_A": "The shortest distance between an atom of the substrate and one of the film.", "interface_dipole_eV": "How far joining raises the film's levels against the substrate's, from where a common vacuum level puts them."}, "search": ["the learned potential PET-MAD, with D3's dispersion, relaxed 32 placings, and has a work of separation of 1.37 J/m² for this one", "La₂Zr₂O₇ ends, before relaxing and in one cell of its face, in O₂, LaZr at 0.3 Å, O₂ at 0.7 Å, La₂Zr₂O₆ at 2.2 Å (the cut goes through a plane of O₄, and leaves it partly filled, with O₂)", "TiTc ends, before relaxing and in one cell of its face, in TiTc, TiTc at 2.2 Å"], "other_endings": [], "bonding": "shortest distance across 1.98 Å (Ti–O, the film's atom first); contacts within 1.17 times their covalent radii and 0.7 Å of both atoms' shortest: Ti–O 4.9 per nm² at 1.98–2.20 Å, Tc–O 3.6 per nm² at 2.18–2.46 Å, Tc–La 1.2 per nm² at 2.42 Å, Tc–Zr 1.2 per nm² at 2.90 Å", "structure": {"cell_A": [[7.625, 0.0, 0.0], [0.0, 10.784, 0.0], [0.0, 0.0, 46.08]], "symbols": "O O La Zr O O La La Zr Zr O O O O O O O O O O La La Zr Zr O O O O La La Zr Zr O O O O O O O O O O La La Zr Zr O O O O La La Zr Zr O O O O O O O O O O La La Zr Zr O O O O La La Zr Zr O O O O O O O O O O La La Zr Zr O O O O La La Zr Zr O O O O O O O O La Zr O O Ti Tc Ti Tc Ti Tc Ti Tc Ti Tc Ti Tc Ti Tc Ti Tc Ti Tc Ti Tc Ti Tc Ti Tc Ti Tc Ti Tc Ti Tc Ti Tc Ti Tc Ti Tc Ti Tc Ti Tc Ti Tc Ti Tc Ti Tc Ti Tc Ti Tc Ti Tc Ti Tc Ti Tc Ti Tc Ti Tc Ti Tc Ti Tc Ti Tc Ti Tc Ti Tc Ti Tc", "substrate_atoms": 110, "positions_from_the_learned_potential_A": [[5.93, 8.13, 7.12], [1.7, 8.14, 7.11], [3.81, 9.62, 7.34], [7.62, 9.26, 7.44], [1.49, 0.01, 7.67], [6.13, 0.01, 7.67], [1.93, 6.74, 9.12], [5.7, 6.74, 9.11], [1.81, 1.2, 9.28], [5.82, 1.2, 9.28], [3.81, 8.34, 9.15], [0.0, 5.55, 9.27], [0.0, 2.13, 9.21], [3.81, 0.68, 8.99], [0.0, 8.57, 9.27], [3.81, 5.23, 9.2], [1.6, 10.75, 10.81], [2.25, 2.71, 10.66], [5.37, 2.71, 10.66], [6.03, 10.75, 10.81], [7.62, 4.05, 10.96], [3.81, 9.31, 11.2], [7.62, 9.36, 11.19], [3.81, 4.12, 10.97], [6.03, 8.11, 11.44], [5.38, 5.39, 11.47], [2.24, 5.39, 11.47], [1.6, 8.11, 11.45], [5.72, 1.35, 13.0], [1.91, 1.35, 13.0], [5.72, 6.74, 13.0], [1.91, 6.74, 13.0], [0.0, 2.7, 13.0], [3.81, 0.0, 13.0], [3.81, 7.63, 13.0], [0.0, 5.85, 13.0], [3.81, 3.16, 13.0], [0.0, 10.32, 13.0], [5.39, 5.39, 14.58], [6.05, 8.09, 14.58], [1.58, 8.09, 14.58], [2.23, 5.39, 14.58], [3.81, 9.44, 14.91], [0.0, 4.04, 14.91], [3.81, 4.04, 14.91], [0.0, 9.44, 14.91], [2.23, 2.7, 15.24], [1.58, 0.0, 15.24], [6.05, 0.0, 15.24], [5.39, 2.7, 15.24], [1.91, 6.74, 16.82], [5.72, 6.74, 16.82], [1.91, 1.35, 16.82], [5.72, 1.35, 16.82], [3.81, 8.09, 16.82], [0.0, 5.39, 16.82], [0.0, 2.23, 16.82], [3.81, 0.46, 16.82], [0.0, 8.55, 16.82], [3.81, 4.93, 16.82], [1.58, 0.0, 18.4], [2.23, 2.7, 18.4], [5.39, 2.7, 18.4], [6.05, 0.0, 18.4], [0.0, 4.04, 18.72], [3.81, 9.44, 18.72], [0.0, 9.44, 18.72], [3.81, 4.04, 18.72], [6.05, 8.09, 19.05], [5.39, 5.39, 19.05], [2.23, 5.39, 19.05], [1.58, 8.09, 19.05], [5.72, 1.35, 20.63], [1.91, 1.35, 20.63], [5.72, 6.74, 20.63], [1.91, 6.74, 20.63], [0.0, 2.7, 20.63], [3.81, 0.0, 20.63], [3.81, 7.63, 20.63], [0.0, 5.85, 20.63], [3.81, 3.16, 20.63], [0.0, 10.32, 20.63], [5.34, 5.41, 22.16], [6.07, 8.21, 22.07], [1.6, 8.16, 22.14], [2.24, 5.44, 22.21], [3.87, 9.22, 22.43], [7.57, 4.15, 22.57], [3.81, 4.11, 22.59], [0.02, 9.38, 22.5], [2.17, 2.75, 22.85], [1.61, 0.01, 22.98], [6.03, 10.77, 23.06], [5.4, 2.73, 22.84], [1.95, 6.59, 24.51], [5.6, 6.46, 24.98], [1.78, 1.44, 24.35], [5.78, 1.46, 24.38], [3.83, 8.16, 24.46], [7.56, 5.51, 24.38], [7.59, 2.33, 24.46], [3.77, 1.23, 24.85], [0.09, 8.41, 24.42], [3.81, 5.01, 24.45], [1.35, 0.12, 25.98], [6.09, 0.21, 26.05], [3.77, 9.88, 26.13], [7.48, 9.47, 26.06], [5.68, 8.26, 26.77], [2.41, 6.85, 26.94], [2.5, 3.9, 38.91], [2.5, 6.6, 38.97], [1.23, 5.7, 36.84], [3.77, 4.8, 36.86], [2.5, 3.9, 34.7], [2.5, 6.6, 34.7], [1.22, 5.68, 32.54], [3.77, 4.8, 32.53], [2.5, 3.92, 30.34], [2.52, 6.56, 30.35], [1.24, 5.77, 28.18], [3.83, 4.76, 28.17], [2.5, 9.29, 38.91], [2.5, 1.21, 38.97], [1.23, 0.31, 36.84], [3.77, 10.2, 36.86], [2.5, 9.3, 34.7], [2.5, 1.21, 34.7], [1.22, 0.33, 32.55], [3.76, 10.2, 32.56], [2.44, 9.27, 30.47], [2.47, 1.25, 30.38], [1.18, 0.34, 28.14], [3.65, 10.3, 28.57], [5.04, 5.7, 38.91], [5.04, 8.39, 38.97], [3.77, 7.5, 36.84], [6.31, 6.6, 36.86], [5.04, 5.7, 34.7], [5.04, 8.4, 34.7], [3.77, 7.47, 32.56], [6.32, 6.58, 32.54], [5.07, 5.66, 30.35], [5.02, 8.38, 30.44], [3.77, 7.4, 28.28], [6.37, 6.6, 28.22], [5.04, 0.31, 38.91], [5.04, 3.0, 38.97], [3.77, 2.11, 36.84], [6.31, 1.21, 36.86], [5.04, 0.31, 34.7], [5.04, 3.01, 34.7], [3.76, 2.13, 32.54], [6.32, 1.23, 32.55], [5.06, 0.38, 30.48], [5.06, 3.01, 30.31], [3.79, 2.2, 28.29], [6.21, 1.09, 28.07], [7.58, 7.49, 38.91], [7.59, 10.19, 38.97], [6.32, 9.3, 36.84], [1.23, 8.4, 36.86], [7.58, 7.5, 34.7], [7.59, 10.2, 34.7], [6.32, 9.29, 32.56], [1.23, 8.38, 32.55], [7.6, 7.47, 30.4], [7.58, 10.24, 30.4], [6.19, 9.22, 28.52], [1.21, 8.43, 28.29], [7.58, 2.1, 38.91], [7.59, 4.8, 38.97], [6.32, 3.91, 36.84], [1.23, 3.01, 36.86], [7.58, 2.11, 34.7], [7.59, 4.8, 34.7], [6.31, 3.9, 32.53], [1.23, 3.02, 32.54], [7.58, 2.12, 30.34], [7.59, 4.79, 30.33], [6.34, 3.88, 28.23], [1.23, 3.05, 28.28]], "relaxed_positions_A": [[5.93, 8.13, 7.12], [1.7, 8.14, 7.11], [3.81, 9.62, 7.34], [7.62, 9.26, 7.44], [1.49, 0.01, 7.67], [6.13, 0.01, 7.67], [1.93, 6.74, 9.12], [5.7, 6.74, 9.11], [1.81, 1.2, 9.28], [5.82, 1.2, 9.28], [3.81, 8.34, 9.15], [0.0, 5.55, 9.27], [0.0, 2.13, 9.21], [3.81, 0.68, 8.99], [0.0, 8.57, 9.27], [3.81, 5.23, 9.2], [1.6, 10.75, 10.81], [2.25, 2.71, 10.66], [5.37, 2.71, 10.66], [6.03, 10.75, 10.81], [7.62, 4.05, 10.96], [3.81, 9.31, 11.2], [7.62, 9.36, 11.19], [3.81, 4.12, 10.97], [6.03, 8.11, 11.44], [5.38, 5.39, 11.47], [2.24, 5.39, 11.47], [1.6, 8.11, 11.45], [5.72, 1.35, 13.0], [1.91, 1.35, 13.0], [5.72, 6.74, 13.0], [1.91, 6.74, 13.0], [0.0, 2.7, 13.0], [3.81, 0.0, 13.0], [3.81, 7.63, 13.0], [0.0, 5.85, 13.0], [3.81, 3.16, 13.0], [0.0, 10.32, 13.0], [5.39, 5.39, 14.58], [6.05, 8.09, 14.58], [1.58, 8.09, 14.58], [2.23, 5.39, 14.58], [3.81, 9.44, 14.91], [0.0, 4.04, 14.91], [3.81, 4.04, 14.91], [0.0, 9.44, 14.91], [2.23, 2.7, 15.24], [1.58, 0.0, 15.24], [6.05, 0.0, 15.24], [5.39, 2.7, 15.24], [1.91, 6.74, 16.82], [5.72, 6.74, 16.82], [1.91, 1.35, 16.82], [5.72, 1.35, 16.82], [3.81, 8.09, 16.82], [0.0, 5.39, 16.82], [0.0, 2.23, 16.82], [3.81, 0.46, 16.82], [0.0, 8.55, 16.82], [3.81, 4.93, 16.82], [1.58, 0.0, 18.4], [2.23, 2.7, 18.4], [5.39, 2.7, 18.4], [6.05, 0.0, 18.4], [0.0, 4.04, 18.72], [3.81, 9.44, 18.72], [0.0, 9.44, 18.72], [3.81, 4.04, 18.72], [6.05, 8.09, 19.05], [5.39, 5.39, 19.05], [2.23, 5.39, 19.05], [1.58, 8.09, 19.05], [5.72, 1.35, 20.63], [1.91, 1.35, 20.63], [5.72, 6.74, 20.63], [1.91, 6.74, 20.63], [0.0, 2.7, 20.63], [3.81, 0.0, 20.63], [3.81, 7.63, 20.63], [0.0, 5.85, 20.63], [3.81, 3.16, 20.63], [0.0, 10.32, 20.63], [5.33, 5.42, 22.17], [6.07, 8.19, 22.08], [1.6, 8.16, 22.13], [2.23, 5.44, 22.22], [3.85, 9.22, 22.46], [7.58, 4.14, 22.58], [3.8, 4.12, 22.6], [0.02, 9.37, 22.51], [2.16, 2.75, 22.83], [1.61, 0.01, 22.95], [6.04, 10.77, 23.05], [5.41, 2.74, 22.82], [1.94, 6.56, 24.56], [5.59, 6.46, 24.91], [1.78, 1.42, 24.33], [5.77, 1.46, 24.36], [3.8, 8.14, 24.46], [7.55, 5.52, 24.36], [7.59, 2.33, 24.44], [3.77, 1.12, 24.73], [0.12, 8.41, 24.42], [3.8, 4.99, 24.46], [1.35, 0.11, 25.98], [6.08, 0.28, 26.08], [3.75, 9.87, 26.15], [7.44, 9.51, 26.03], [5.75, 8.27, 26.75], [2.45, 6.74, 27.02], [2.53, 3.89, 38.95], [2.53, 6.58, 39.02], [1.26, 5.69, 36.89], [3.8, 4.79, 36.91], [2.52, 3.89, 34.75], [2.53, 6.59, 34.75], [1.26, 5.67, 32.61], [3.81, 4.79, 32.57], [2.51, 3.89, 30.43], [2.54, 6.55, 30.4], [1.26, 5.71, 28.26], [3.86, 4.72, 28.19], [2.53, 9.28, 38.95], [2.53, 1.19, 39.02], [1.26, 0.3, 36.89], [3.8, 10.18, 36.91], [2.52, 9.28, 34.75], [2.53, 1.2, 34.75], [1.24, 0.31, 32.59], [3.79, 10.19, 32.61], [2.47, 9.28, 30.5], [2.51, 1.24, 30.42], [1.18, 0.33, 28.16], [3.69, 10.24, 28.54], [5.07, 5.68, 38.95], [5.07, 8.38, 39.02], [3.8, 7.49, 36.89], [6.34, 6.59, 36.91], [5.07, 5.69, 34.75], [5.07, 8.38, 34.75], [3.8, 7.47, 32.61], [6.34, 6.57, 32.59], [5.1, 5.64, 30.39], [5.06, 8.35, 30.49], [3.75, 7.39, 28.36], [6.36, 6.58, 28.24], [5.07, 0.29, 38.95], [5.07, 2.99, 39.02], [3.8, 2.1, 36.89], [6.34, 1.2, 36.91], [5.07, 0.3, 34.75], [5.07, 2.99, 34.75], [3.79, 2.11, 32.61], [6.34, 1.21, 32.59], [5.08, 0.35, 30.5], [5.08, 2.99, 30.37], [3.76, 2.21, 28.34], [6.24, 1.1, 28.09], [7.61, 7.48, 38.95], [7.61, 10.18, 39.02], [6.34, 9.29, 36.89], [1.26, 8.39, 36.91], [7.61, 7.49, 34.75], [7.61, 10.18, 34.75], [6.35, 9.29, 32.61], [1.25, 8.37, 32.58], [7.62, 7.45, 30.45], [7.6, 10.22, 30.44], [6.24, 9.21, 28.54], [1.2, 8.4, 28.32], [7.61, 2.09, 38.95], [7.61, 4.79, 39.02], [6.34, 3.89, 36.89], [1.26, 2.99, 36.91], [7.61, 2.09, 34.75], [7.61, 4.79, 34.75], [6.35, 3.89, 32.58], [1.25, 3.0, 32.6], [7.62, 2.11, 30.4], [7.6, 4.77, 30.4], [6.37, 3.86, 28.29], [1.27, 3.04, 28.29]], "largest_force_eV_per_A": 0.065}, "notes_on_the_results": {"warnings": ["La₂Zr₂O₇'s bare levels, and so the dipole, are those of its partly filled plane, and may be far from a real surface's. So may the line-up, where the crystals hardly bond.", "The joined cell has rearranged, moving an atom of O in La₂Zr₂O₇ by 1.6 Å, and another search could end elsewhere.", "The crystals have begun to react or mix, and the values include that. These atoms have lost at least half of their shortest bonds to their own crystal, and are bonded to the other: 1 O of La₂Zr₂O₇ (from Zr to Ti)."]}, "run_times": ["structure search with the learned potential PET-MAD and D3 (182 atoms): 495 s on 16 vCPUs (AMD EPYC).", "r²SCAN+rVV10 potentials and edges of a bulk crystal in our DFT code (22 atoms): 9 s on 16 vCPUs (AMD EPYC).", "HSE06 band edges of a bulk crystal in our DFT code (22 atoms): 13 s on 60 vCPUs (AMD EPYC).", "r²SCAN+rVV10 relaxation of a slab in our DFT code, 3 runs (72 to 182 atoms): 31 to 556 s each on 16 vCPUs (AMD EPYC, Intel Xeon).", "r²SCAN+rVV10 single point of a slab in our DFT code (182 atoms): 405 s on 60 vCPUs (Intel Xeon).", "r²SCAN+rVV10 single point of a slab in our DFT code, 2 runs (72 to 110 atoms): 51 to 224 s each on 16 vCPUs (Intel Xeon)."]}